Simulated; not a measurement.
{"material": "P4₂/mnm SnO₂(100) on Fm-3m CaF₂(111)", "family": "junctions of semiconductors and insulators", "design": {"substrate": "CaF2", "film": "SnO2", "fit": 1}, "method": "One abrupt interface between two stoichiometric slabs in vacuum, at 0 K, with the film strained to the substrate. Indices are on the axes of each space group's standard setting. Each crystal was relaxed beforehand in r²SCAN+rVV10 in VASP. The learned potential PET-MAD ranked its faces and endings, and with D3 chose the arrangement, and but for magnetic metals and some other magnets set the film's thinning and inner displacements and each slab's far face, which DFT holds as they are. r²SCAN+rVV10 in our DFT code (PAW, 480 eV, dipole correction) relaxed up to 6 Å on each side of the interface, and the same atoms of each slab alone, for up to three pairs of endings. The values are those of the pair with the highest work of separation less the cost of its two cuts, which is the potential's less what the bare slabs gain in DFT. Band edges are those of the unstrained bulk crystals in HSE06, plus any spin–orbit shift from r²SCAN in VASP, lined up by the atoms' potentials in each slab's middle, and followed to the interface along any field there.", "check_against_measurements": {"summary": "The valence offsets were compared with published measurements on 103 pairs, whatever face was measured, and the conduction offsets on 40, many of them derived from measured gaps. They were 0.91 and 0.93 eV off (root mean square). Half of the valence offsets were within 0.38 eV, but 19 missed by over 1 eV, and the worst by 3.9 eV. Sorted afterwards, those with a face that is said to be made neutral by a partly filled plane, or with a warning of a field, did no better than predicting no change, and those with a gap of over 6 eV were about 1.2 eV off. The work and the dipole are unchecked. About a fifth of the library was added after this comparison: most of its magnets, ordered alloys and semimetals, every crystal of over 24 atoms, and those with Pr, Nd or a noble gas.", "properties": {"valence offset": {"bar": "missed, with a mean error in a change of 0.92 eV, against a bar of 0.35 and 1.76 for predicting no change", "least_change_taken_as_resolved": "0.95 eV"}, "conduction offset": {"bar": "missed, with a mean error in a change of 0.70 eV, against a bar of 0.35 and 1.42 for predicting no change", "least_change_taken_as_resolved": "0.95 eV"}}}, "known_limit": "Our DFT code often warns that a k-mesh, which is shifted off Γ, lacks the crystal's symmetry. For 107 bulk crystals with that warning, the HSE06 gaps were within 0.1 eV of VASP's. Its effect on the slabs is untested.", "warnings": ["Nothing tests how far the two crystals would react in time, or whether this interface could be grown. Other faces, endings or oxygen contents can give very different values."], "caution": "Some of these results are doubtful; see the notes after them.", "substrate": {"formula": "CaF2", "space_group": "Fm-3m", "lattice_lengths_A": [5.427, 5.427, 5.427], "face": "(111)", "cells_in_the_ending": 1, "outer_planes_before_relaxing": "F, Ca at 0.8 Å, F at 1.6 Å", "on_the_relaxed_bare_face": "each element's outermost atom lies at a depth of 0.0 Å for F and 0.8 Å for Ca", "hse06_gap_eV": 9.49, "r2scan_rvv10_gap_without_spin_orbit_coupling_eV": 7.94, "spin_orbit_coupling_included": false, "bare_ionisation_energy_eV": 9.65, "bare_electron_affinity_eV": 0.16}, "film": {"formula": "SnO2", "space_group": "P4_2/mnm", "lattice_lengths_A": [4.752, 4.752, 3.205], "face": "(100)", "cells_in_the_ending": 1, "outer_planes_before_relaxing": "O, Sn at 0.9 Å, O at 1.8 Å, O at 2.4 Å", "on_the_relaxed_bare_face": "each element's outermost atom lies at a depth of 0.0 Å for O and 1.0 Å for Sn", "note": "The lattice lengths are the unstrained crystal's, and the bare levels the strained film's.", "hse06_gap_eV": 2.85, "r2scan_rvv10_gap_without_spin_orbit_coupling_eV": 1.75, "spin_orbit_coupling_included": true, "bare_ionisation_energy_eV": 9.15, "bare_electron_affinity_eV": 6.29}, "fit": "4 cells of SnO₂(100) on 5 of CaF₂(111), with [001] along [1-21], in 63.8 Å² and 186 atoms; the film is strained by +3.7% and +0.9% in the plane and −2.7% along its normal", "values": {"valence_offset_eV": 1.79, "conduction_offset_eV": -4.85, "work_of_separation_J_per_m2": 1.27, "shortest_distance_across_A": 2.04, "interface_dipole_eV": 1.28, "alignment": "straddling (type I), with the lower conduction edge in SnO₂ and the higher valence edge in SnO₂"}, "standard_errors": {}, "definitions": {"valence_offset_eV": "The film's valence edge less the substrate's.", "conduction_offset_eV": "The film's conduction edge less the substrate's.", "work_of_separation_J_per_m2": "The energy to part the interface into two relaxed slabs, with the film still strained.", "shortest_distance_across_A": "The shortest distance between an atom of the substrate and one of the film.", "interface_dipole_eV": "How far joining raises the film's levels against the substrate's, from where a common vacuum level puts them."}, "search": ["the learned potential PET-MAD, with D3's dispersion, relaxed 32 placings, and has a work of separation of 1.22 J/m² for this one", "CaF₂ ends, before relaxing and in one cell of its face, in F, Ca at 0.8 Å, F at 1.6 Å", "SnO₂ ends, before relaxing and in one cell of its face, in O, Sn at 0.9 Å, O at 1.8 Å, O at 2.4 Å"], "other_endings": [], "bonding": "shortest distance across 2.04 Å (Sn–F, the film's atom first); contacts within 1.17 times their covalent radii and 0.7 Å of both atoms' shortest: Sn–F 4.7 per nm² at 2.04–2.12 Å, O–Ca 7.8 per nm² at 2.23–2.80 Å", "structure": {"cell_A": [[0.0, 6.647, 0.0], [-9.593, -3.323, 0.0], [0.0, 0.0, 50.4]], "symbols": "F Ca F F Ca F F Ca F F Ca F F Ca F F Ca F F Ca F F Ca F F Ca F F Ca F F Ca F F Ca F F Ca F F Ca F F Ca F F Ca F F Ca F F Ca F F Ca F F Ca F F Ca F F Ca F F Ca F F Ca F F Ca F F Ca F F Ca F F Ca F F Ca F F Ca F O Sn O O Sn O O Sn O O Sn O O Sn O O Sn O O Sn O O Sn O O Sn O O Sn O O Sn O O Sn O O Sn O O Sn O O Sn O O Sn O O Sn O O Sn O O Sn O O Sn O O Sn O O Sn O O Sn O O Sn O O Sn O O Sn O O Sn O O Sn O O Sn O O Sn O O Sn O O Sn O", "substrate_atoms": 90, "positions_from_the_learned_potential_A": [[-7.67, 0.0, 6.84], [-5.75, 1.11, 7.65], [-7.67, 2.22, 8.44], [-5.76, 1.11, 9.99], [-7.68, 2.21, 10.77], [-7.67, -0.0, 11.56], [-7.67, 2.22, 13.13], [-7.67, 0.0, 13.91], [-5.76, 1.11, 14.7], [-7.67, 0.0, 16.26], [-5.76, 1.11, 17.05], [-7.67, 2.22, 17.83], [-5.75, 1.09, 19.42], [-7.68, 2.2, 20.2], [-7.74, -0.06, 20.95], [-7.85, 2.01, 22.55], [-7.86, -0.1, 23.41], [-4.45, 1.57, 24.94], [-3.83, 0.0, 6.84], [-1.92, 1.11, 7.65], [-3.83, 2.22, 8.44], [-1.92, 1.11, 9.99], [-3.84, 2.21, 10.77], [-3.84, -0.0, 11.56], [-3.84, 2.22, 13.13], [-3.84, 0.0, 13.91], [-1.92, 1.11, 14.7], [-3.84, 0.0, 16.26], [-1.92, 1.11, 17.05], [-3.84, 2.22, 17.83], [-1.93, 1.12, 19.4], [-3.83, 2.19, 20.15], [-3.81, -0.13, 21.02], [-3.58, 2.1, 22.48], [-3.68, 0.03, 23.43], [-9.15, -1.71, 25.02], [-5.75, 3.33, 6.84], [-3.84, 4.43, 7.65], [-5.75, -1.11, 8.44], [-3.84, 4.43, 9.99], [-5.76, -1.11, 10.77], [-5.76, 3.32, 11.56], [-5.76, -1.11, 13.13], [-5.76, 3.32, 13.91], [-3.84, 4.43, 14.7], [-5.76, 3.32, 16.26], [-3.84, 4.43, 17.05], [-5.76, -1.11, 17.83], [-3.87, 4.43, 19.37], [-5.79, -1.1, 20.23], [-5.69, 3.31, 20.99], [-5.75, 0.51, 22.75], [-5.73, 2.86, 23.21], [-4.18, 4.52, 23.73], [-9.59, -3.32, 6.84], [-7.67, -2.22, 7.65], [-9.59, -1.11, 8.44], [-7.67, -2.22, 9.99], [-0.0, 2.21, 10.77], [-9.59, 3.32, 11.56], [-9.59, -1.11, 13.13], [0.0, 0.0, 13.91], [-7.67, -2.22, 14.7], [0.0, 0.0, 16.26], [-7.67, -2.22, 17.05], [-9.59, -1.11, 17.83], [-7.65, -2.24, 19.39], [-0.0, 2.23, 20.18], [-9.56, -3.26, 20.96], [-0.29, 2.31, 22.59], [-9.37, -3.21, 23.32], [-7.3, -2.14, 22.87], [-1.91, 3.33, 6.84], [-9.59, 1.11, 7.65], [-1.91, 5.54, 8.44], [-9.59, 1.11, 9.99], [-1.92, 5.54, 10.77], [-1.92, 3.32, 11.56], [-1.92, 5.54, 13.13], [-1.92, 3.32, 13.91], [-9.59, 1.11, 14.7], [-1.92, 3.32, 16.26], [0.0, 4.43, 17.05], [-1.92, 5.54, 17.83], [-9.58, 1.14, 19.39], [-1.9, 5.58, 20.15], [-1.95, 3.42, 20.88], [-1.75, 5.69, 22.58], [-2.1, 3.56, 23.18], [-9.41, 1.44, 24.63], [-4.19, 1.53, 43.56], [-3.61, -0.14, 42.55], [-2.52, 1.53, 41.68], [-5.0, -0.14, 41.09], [-5.94, 1.52, 40.2], [-2.06, -0.14, 39.29], [-4.45, 1.52, 38.8], [-3.54, -0.14, 37.89], [-2.64, 1.53, 36.97], [-5.04, -0.13, 36.5], [-5.94, 1.52, 35.58], [-2.04, -0.14, 34.66], [-4.44, 1.52, 34.19], [-3.54, -0.14, 33.27], [-2.64, 1.53, 32.35], [-5.04, -0.13, 31.88], [-5.94, 1.52, 30.96], [-2.04, -0.14, 30.05], [-4.45, 1.53, 29.54], [-3.52, -0.14, 28.65], [-2.62, 1.52, 27.73], [-4.96, -0.2, 27.21], [-5.91, 1.49, 26.36], [-1.84, -0.07, 25.22], [-8.98, -1.8, 43.56], [-8.41, 3.19, 42.55], [-7.32, -1.8, 41.68], [-0.21, 6.51, 41.09], [-1.14, 1.52, 40.2], [-6.85, 3.19, 39.29], [-9.24, -1.8, 38.8], [-8.34, 3.19, 37.89], [-7.44, -1.79, 36.97], [-0.25, 6.51, 36.5], [-1.14, 1.52, 35.58], [-6.84, 3.18, 34.66], [-9.24, -1.8, 34.19], [-8.34, 3.19, 33.27], [-7.44, -1.79, 32.35], [-0.25, 6.51, 31.88], [-1.14, 1.52, 30.96], [-6.85, 3.19, 30.05], [-9.26, -1.8, 29.56], [-8.36, 3.17, 28.66], [-7.46, -1.81, 27.77], [-0.2, 6.5, 27.21], [-1.15, 1.56, 26.31], [-6.64, 3.15, 25.33], [-4.19, 4.85, 43.56], [-3.61, 3.19, 42.55], [-2.52, 4.85, 41.68], [-5.0, 3.19, 41.09], [-5.94, -1.8, 40.2], [-2.06, 3.19, 39.29], [-4.45, 4.85, 38.8], [-3.54, 3.19, 37.89], [-2.64, 4.85, 36.97], [-5.04, 3.19, 36.5], [-5.94, -1.8, 35.58], [-2.04, 3.18, 34.66], [-4.44, 4.84, 34.19], [-3.54, 3.19, 33.27], [-2.64, 4.85, 32.35], [-5.04, 3.19, 31.88], [-5.94, -1.8, 30.96], [-2.04, 3.19, 30.04], [-4.43, 4.85, 29.57], [-3.52, 3.2, 28.64], [-2.61, 4.87, 27.73], [-4.99, 3.21, 27.24], [-6.05, -1.84, 26.36], [-1.95, 3.21, 25.38], [-8.98, 1.53, 43.56], [-8.41, -0.14, 42.55], [-7.32, 1.53, 41.68], [-0.21, 3.19, 41.09], [-1.14, 4.85, 40.2], [-6.85, -0.14, 39.29], [-9.24, 1.52, 38.8], [-8.34, -0.14, 37.89], [-7.44, 1.53, 36.97], [-0.25, 3.19, 36.5], [-1.14, 4.85, 35.58], [-6.84, -0.14, 34.66], [-9.24, 1.52, 34.19], [-8.34, -0.14, 33.27], [-7.44, 1.53, 32.35], [-0.25, 3.19, 31.88], [-1.14, 4.85, 30.96], [-6.85, -0.14, 30.04], [-9.24, 1.53, 29.58], [-8.36, -0.13, 28.66], [-7.42, 1.52, 27.74], [-0.2, 3.22, 27.24], [-1.15, 4.88, 26.28], [-6.65, -0.18, 25.36]], "relaxed_positions_A": [[-7.67, 0.0, 6.84], [-5.75, 1.11, 7.65], [-7.67, 2.22, 8.44], [-5.76, 1.11, 9.99], [-7.68, 2.21, 10.77], [-7.67, -0.0, 11.56], [-7.67, 2.22, 13.13], [-7.67, 0.0, 13.91], [-5.76, 1.11, 14.7], [-7.67, 0.0, 16.26], [-5.76, 1.11, 17.05], [-7.67, 2.22, 17.83], [-5.75, 1.09, 19.41], [-7.68, 2.2, 20.2], [-7.74, -0.06, 20.94], [-7.85, 2.01, 22.54], [-7.86, -0.1, 23.41], [-4.46, 1.57, 24.93], [-3.83, 0.0, 6.84], [-1.92, 1.11, 7.65], [-3.83, 2.22, 8.44], [-1.92, 1.11, 9.99], [-3.84, 2.21, 10.77], [-3.84, -0.0, 11.56], [-3.84, 2.22, 13.13], [-3.84, 0.0, 13.91], [-1.92, 1.11, 14.7], [-3.84, 0.0, 16.26], [-1.92, 1.11, 17.05], [-3.84, 2.22, 17.83], [-1.93, 1.12, 19.39], [-3.83, 2.19, 20.15], [-3.81, -0.12, 21.01], [-3.58, 2.1, 22.48], [-3.68, 0.03, 23.44], [-9.14, -1.71, 25.01], [-5.75, 3.33, 6.84], [-3.84, 4.43, 7.65], [-5.75, -1.11, 8.44], [-3.84, 4.43, 9.99], [-5.76, -1.11, 10.77], [-5.76, 3.32, 11.56], [-5.76, -1.11, 13.13], [-5.76, 3.32, 13.91], [-3.84, 4.43, 14.7], [-5.76, 3.32, 16.26], [-3.84, 4.43, 17.05], [-5.76, -1.11, 17.83], [-3.87, 4.43, 19.37], [-5.79, -1.1, 20.23], [-5.69, 3.3, 20.98], [-5.75, 0.52, 22.74], [-5.74, 2.86, 23.2], [-4.19, 4.53, 23.69], [-9.59, -3.32, 6.84], [-7.67, -2.22, 7.65], [-9.59, -1.11, 8.44], [-7.67, -2.22, 9.99], [-0.0, 2.21, 10.77], [-9.59, 3.32, 11.56], [-9.59, -1.11, 13.13], [0.0, 0.0, 13.91], [-7.67, -2.22, 14.7], [0.0, 0.0, 16.26], [-7.67, -2.22, 17.05], [-9.59, -1.11, 17.83], [-7.65, -2.24, 19.38], [-0.01, 2.23, 20.18], [-9.56, -3.27, 20.95], [-0.29, 2.3, 22.58], [-9.37, -3.22, 23.31], [-7.3, -2.14, 22.85], [-1.91, 3.33, 6.84], [-9.59, 1.11, 7.65], [-1.91, 5.54, 8.44], [-9.59, 1.11, 9.99], [-1.92, 5.54, 10.77], [-1.92, 3.32, 11.56], [-1.92, 5.54, 13.13], [-1.92, 3.32, 13.91], [-9.59, 1.11, 14.7], [-1.92, 3.32, 16.26], [0.0, 4.43, 17.05], [-1.92, 5.54, 17.83], [-9.58, 1.13, 19.39], [-1.91, 5.58, 20.15], [-1.95, 3.42, 20.87], [-1.75, 5.68, 22.56], [-2.1, 3.56, 23.18], [-9.41, 1.44, 24.63], [-4.18, 1.53, 43.54], [-3.6, -0.14, 42.53], [-2.51, 1.53, 41.66], [-5.0, -0.14, 41.07], [-5.93, 1.53, 40.18], [-2.05, -0.14, 39.28], [-4.44, 1.52, 38.78], [-3.54, -0.14, 37.87], [-2.64, 1.53, 36.96], [-5.04, -0.13, 36.48], [-5.94, 1.52, 35.56], [-2.04, -0.14, 34.64], [-4.44, 1.52, 34.17], [-3.54, -0.14, 33.25], [-2.64, 1.53, 32.33], [-5.04, -0.13, 31.86], [-5.94, 1.52, 30.94], [-2.04, -0.14, 30.03], [-4.45, 1.53, 29.52], [-3.52, -0.14, 28.64], [-2.62, 1.52, 27.72], [-4.96, -0.2, 27.2], [-5.91, 1.49, 26.36], [-1.84, -0.07, 25.21], [-8.98, -1.8, 43.54], [-8.4, 3.19, 42.53], [-7.31, -1.8, 41.66], [-0.2, 6.51, 41.07], [-1.14, 1.53, 40.18], [-6.85, 3.19, 39.28], [-9.24, -1.8, 38.78], [-8.33, 3.19, 37.87], [-7.44, -1.79, 36.96], [-0.24, 6.51, 36.48], [-1.14, 1.52, 35.56], [-6.84, 3.18, 34.64], [-9.24, -1.8, 34.17], [-8.33, 3.19, 33.25], [-7.44, -1.79, 32.33], [-0.24, 6.51, 31.86], [-1.14, 1.52, 30.94], [-6.85, 3.19, 30.03], [-9.26, -1.8, 29.55], [-8.36, 3.18, 28.65], [-7.46, -1.81, 27.76], [-0.19, 6.5, 27.2], [-1.15, 1.56, 26.3], [-6.65, 3.15, 25.32], [-4.18, 4.85, 43.54], [-3.6, 3.19, 42.53], [-2.51, 4.85, 41.66], [-5.0, 3.19, 41.07], [-5.93, -1.8, 40.18], [-2.05, 3.19, 39.28], [-4.44, 4.85, 38.78], [-3.54, 3.19, 37.87], [-2.64, 4.85, 36.96], [-5.04, 3.19, 36.48], [-5.94, -1.8, 35.56], [-2.04, 3.18, 34.64], [-4.44, 4.84, 34.17], [-3.54, 3.19, 33.25], [-2.64, 4.85, 32.33], [-5.04, 3.19, 31.86], [-5.94, -1.8, 30.94], [-2.04, 3.19, 30.02], [-4.43, 4.85, 29.56], [-3.51, 3.2, 28.62], [-2.61, 4.87, 27.71], [-4.98, 3.21, 27.23], [-6.05, -1.84, 26.36], [-1.94, 3.21, 25.37], [-8.98, 1.53, 43.54], [-8.4, -0.14, 42.53], [-7.31, 1.53, 41.66], [-0.2, 3.19, 41.07], [-1.14, 4.85, 40.18], [-6.85, -0.14, 39.28], [-9.24, 1.52, 38.78], [-8.33, -0.14, 37.87], [-7.44, 1.53, 36.96], [-0.24, 3.19, 36.48], [-1.14, 4.85, 35.56], [-6.84, -0.14, 34.64], [-9.24, 1.52, 34.17], [-8.33, -0.14, 33.25], [-7.44, 1.53, 32.33], [-0.24, 3.19, 31.86], [-1.14, 4.85, 30.94], [-6.84, -0.14, 30.02], [-9.24, 1.53, 29.56], [-8.35, -0.13, 28.65], [-7.41, 1.52, 27.73], [-0.19, 3.23, 27.23], [-1.14, 4.88, 26.27], [-6.65, -0.18, 25.35]], "largest_force_eV_per_A": 0.059}, "notes_on_the_results": {"warnings": ["The joined cell has rearranged, moving an atom of F in CaF₂ by 2.6 Å, and another search could end elsewhere."]}, "run_times": ["structure search with the learned potential PET-MAD and D3 (186 atoms): 541 s on 16 vCPUs (AMD EPYC).", "r²SCAN+rVV10 potentials and edges of a bulk crystal in our DFT code, 2 runs (3 to 6 atoms): 6 to 9 s each on 16 vCPUs (Intel Xeon).", "HSE06 band edges of a bulk crystal in our DFT code, 2 runs (3 to 6 atoms): 5 s each on 16 vCPUs (AMD EPYC, Intel Xeon).", "r²SCAN+rVV10 relaxation of a slab in our DFT code, 3 runs (90 to 186 atoms): 77 to 468 s each on 16 vCPUs (AMD EPYC, Intel Xeon).", "r²SCAN+rVV10 single point of a slab in our DFT code, 3 runs (90 to 186 atoms): 39 to 310 s each on 16 vCPUs (AMD EPYC, Intel Xeon)."]}